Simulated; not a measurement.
{"material": "One layer of PtSe₂ on one polar layer of α-In₂Se₃-type Al₂Se₃, in both of its polarities", "series": ["One layer of a semiconductor on one of α-In₂Se₃-type Al₂Se₃: the semiconductor, and with it the polar layer's strain changes", "One layer of PtSe₂ on one polar layer: the polar layer, and with it that layer's strain changes"], "method": "Plane-wave PAW DFT in VASP, with static nuclei and a dipole correction, for a free-standing stack. It's relaxed in r²SCAN+rVV10 at 400 eV and 12×12 k-points, and again in each of rev-vdW-DF2 and optB86b-vdW, on that method's own lattice. The cell has 1×1 of the semiconductor, on its own lattice, over 1×1 of the polar layer, which is strained to fit it. Their lattices are 0° apart. HSE06-D3(BJ) gives single points on the r²SCAN+rVV10 structures, at 350 eV and 9×9 k-points. Levels are generalised Kohn–Sham ones, on the mesh and the lines of symmetry, or for HSE06 on its mesh and at the main method's edges and valleys. Spin–orbit coupling is left out unless it's named, and starts with spin were tried in r²SCAN+rVV10. Each layer's type of structure is assumed, and it may never have been made in that form. In each polarity, every registry in which the layers share a threefold axis was roughly relaxed in rev-vdW-DF2, with the semiconductor as it is and turned by 60°, and all methods take the lowest. No lower symmetry was tried. The FFT grids are set by hand, so that compared runs share them, and VASP warns wherever one is under its accurate size.", "definitions": "The binding energy is against the layers alone on the same lattice, per area of one interface, and a spacing is between the facing planes of atoms. The potential's step is the electrostatic potential in the vacuum above less that below, and so is positive where the dipole points up. An electron's vacuum level is that much higher below than above. The polarisation is the dipole per area, which is ε₀ times the step. The moved electrons are those that cross the middle of a gap as the layers are put together. A layer's edge is its highest filled or lowest empty state that lies mostly on its atoms, and is null if under 70% of that state does, if it may be a nearly free state, if the filled and empty bands cross, or if none was among the calculated bands.", "known_errors": ["These junctions weren't checked against measurements. The polar layer's strain moves its band edges, and a real junction would have a moiré in its place.", "These methods' gaps, HSE06's included, are usually under a free layer's quasiparticle gap, so they can close the gap, and move charge across it, where a real junction wouldn't."], "layers_from_the_bottom": [{"layer": "α-In₂Se₃-type Al₂Se₃", "structure": "of α-In₂Se₃'s type", "r²SCAN+rVV10": {"own_lattice_constant_A": 3.748, "strain_percent": -1.62, "size_of_its_own_step_V": 1.996}}, {"layer": "PtSe₂", "structure": "octahedral (T)", "r²SCAN+rVV10": {"own_lattice_constant_A": 3.687, "strain_percent": 0.0, "size_of_its_own_step_V": 0.0}}], "polarities": {"its dipole towards the semiconductor, which lies on its fourfold side": {"binding_energy_meV_per_A2": {"r²SCAN+rVV10": 16.81}, "spacing_A": {"r²SCAN+rVV10": 3.24, "rev-vdW-DF2": 3.14, "optB86b-vdW": 3.15}, "potential's_step_V": {"r²SCAN+rVV10": 1.818, "rev-vdW-DF2": 1.571, "optB86b-vdW": 1.59, "HSE06-D3(BJ)": 1.879}, "electrons_moved_up_to_the_semiconductor_1e12_per_cm2": {"r²SCAN+rVV10": [4.5]}, "gap_eV": {"r²SCAN+rVV10": 0.524, "rev-vdW-DF2": 0.413, "optB86b-vdW": 0.415, "HSE06": 0.938}, "valence_and_conduction_edges_against_the_vacuum_above_eV": {"r²SCAN+rVV10": [-4.884, -4.359], "rev-vdW-DF2": [-4.939, -4.526], "optB86b-vdW": [-4.88, -4.464], "HSE06": [-5.081, -4.143]}, "their_places": {"r²SCAN+rVV10": ["0.20 of the way from Γ to M, with 100% and 0% on the layers from the bottom", "0.44 of the way from Γ to M, with 2% and 98% on the layers from the bottom"], "rev-vdW-DF2 with spin–orbit coupling": ["Γ, with 100% and 0% on the layers from the bottom", "0.44 of the way from Γ to M, with 3% and 97% on the layers from the bottom"], "HSE06": ["0.20 of the way from Γ to M, with 100% and 0% on the layers from the bottom", "0.44 of the way from Γ to M, with 2% and 98% on the layers from the bottom"]}, "alignment": {"r²SCAN+rVV10": "staggered, with the valence edge on the polar layer and the conduction edge on the semiconductor", "rev-vdW-DF2": "staggered, with the valence edge on the polar layer and the conduction edge on the semiconductor", "rev-vdW-DF2 with spin–orbit coupling": "staggered, with the valence edge on the polar layer and the conduction edge on the semiconductor", "optB86b-vdW": "staggered, with the valence edge on the polar layer and the conduction edge on the semiconductor", "HSE06": "staggered, with the valence edge on the polar layer and the conduction edge on the semiconductor"}, "semiconductor's_valence_and_conduction_edges_over_the_polar_layer's_eV": {"r²SCAN+rVV10": [null, -1.376], "rev-vdW-DF2": [null, null], "rev-vdW-DF2 with spin–orbit coupling": [null, null], "optB86b-vdW": [null, null], "HSE06": [-1.017, null]}, "semiconductor's_edges_against_the_vacuum_below_the_polar_layer_eV": {"r²SCAN+rVV10": [null, -6.177], "rev-vdW-DF2": [null, -6.097], "rev-vdW-DF2 with spin–orbit coupling": [null, -6.091], "optB86b-vdW": [null, -6.054], "HSE06": [-7.977, -6.022]}}, "its dipole away from the semiconductor, which lies on its sixfold side": {"binding_energy_meV_per_A2": {"r²SCAN+rVV10": 17.03}, "spacing_A": {"r²SCAN+rVV10": 3.21, "rev-vdW-DF2": 3.02, "optB86b-vdW": 3.04}, "potential's_step_V": {"r²SCAN+rVV10": -2.155, "rev-vdW-DF2": -1.95, "optB86b-vdW": -1.958, "HSE06-D3(BJ)": -2.147}, "electrons_moved_up_to_the_semiconductor_1e12_per_cm2": {"r²SCAN+rVV10": [4.88]}, "gap_eV": {"r²SCAN+rVV10": 1.001, "rev-vdW-DF2": 0.711, "rev-vdW-DF2 with spin–orbit coupling": 0.577, "optB86b-vdW": 0.723, "HSE06": 1.262}, "valence_and_conduction_edges_against_the_vacuum_above_eV": {"r²SCAN+rVV10": [-5.974, -4.972], "rev-vdW-DF2": [-5.829, -5.118], "rev-vdW-DF2 with spin–orbit coupling": [-5.686, -5.109], "optB86b-vdW": [-5.791, -5.068], "HSE06": [-6.104, -4.842]}, "their_places": {"r²SCAN+rVV10": ["0.10 of the way from Γ to K, with 0% and 100% on the layers from the bottom", "M, with 98% and 2% on the layers from the bottom"], "rev-vdW-DF2 with spin–orbit coupling": ["0.28 of the way from Γ to K, with 11% and 89% on the layers from the bottom", "M, with 96% and 4% on the layers from the bottom"], "HSE06": ["Γ, with 0% and 100% on the layers from the bottom", "M, with 98% and 2% on the layers from the bottom"]}, "alignment": {"r²SCAN+rVV10": "staggered, with the valence edge on the semiconductor and the conduction edge on the polar layer", "rev-vdW-DF2": "staggered, with the valence edge on the semiconductor and the conduction edge on the polar layer", "rev-vdW-DF2 with spin–orbit coupling": "staggered, with the valence edge on the semiconductor and the conduction edge on the polar layer", "optB86b-vdW": "staggered, with the valence edge on the semiconductor and the conduction edge on the polar layer", "HSE06": "staggered, with the valence edge on the semiconductor and the conduction edge on the polar layer"}, "semiconductor's_valence_and_conduction_edges_over_the_polar_layer's_eV": {"r²SCAN+rVV10": [0.915, 0.607], "rev-vdW-DF2": [0.905, 0.593], "rev-vdW-DF2 with spin–orbit coupling": [0.961, 0.584], "optB86b-vdW": [0.895, 0.603], "HSE06": [1.02, 0.692]}, "semiconductor's_edges_against_the_vacuum_below_the_polar_layer_eV": {"r²SCAN+rVV10": [-3.817, -2.209], "rev-vdW-DF2": [-3.879, -2.575], "rev-vdW-DF2 with spin–orbit coupling": [-3.747, -2.586], "optB86b-vdW": [-3.834, -2.508], "HSE06": [-3.957, -2.003]}}}, "changes_as_the_dipole_turns_towards_the_semiconductor": {"energy_meV_per_A2": {"r²SCAN+rVV10": 0.22, "rev-vdW-DF2": 0.89, "optB86b-vdW": 0.77, "HSE06-D3(BJ)": 1.07}, "methods_agree_on_the_lower_polarity": "yes", "potential's_step_V": {"r²SCAN+rVV10": 3.973, "rev-vdW-DF2": 3.521, "optB86b-vdW": 3.547, "HSE06-D3(BJ)": 4.026}, "mean_electrostatic_potential_at_the_semiconductor's_atoms_over_the_polar_layer's_V": {"r²SCAN+rVV10": 1.986, "rev-vdW-DF2": 1.755, "rev-vdW-DF2 with spin–orbit coupling": 1.747, "optB86b-vdW": 1.769, "HSE06": 2.023}, "semiconductor's_valence_edge_over_the_polar_layer's_eV": {"HSE06": -2.037}, "semiconductor's_conduction_edge_over_the_polar_layer's_eV": {"r²SCAN+rVV10": -1.983}}, "r²SCAN+rVV10_structure_with_the_dipole_towards_the_semiconductor": {"cell_A": [[3.1932, -1.8436, 0.0], [3.1932, 1.8436, 0.0], [0.0, 0.0, 27.0]], "fractional_positions": {"Se": "0.3333 0.3333 0.2755; 0.6667 0.6667 0.3801; 0.3333 0.3333 0.5076; 0.0000 0.0000 0.6277; 0.6667 0.6667 0.7260", "Al": "0.0000 0.0000 0.3210; 0.6667 0.6667 0.4653", "Pt": "0.3333 0.3333 0.6768"}}, "run_times": ["r²SCAN+rVV10 relaxation in VASP, 7 runs (3 to 8 atoms): 47 to 263 s each on 8 vCPUs (AMD EPYC, Intel Xeon).", "rev-vdW-DF2 relaxation in VASP, 17 runs (3 to 8 atoms): 58 to 341 s each on 8 vCPUs (AMD EPYC, Intel Xeon).", "r²SCAN+rVV10 single point and bands in VASP, 2 runs (8 atoms): 118 to 140 s each on 16 vCPUs (AMD EPYC).", "r²SCAN+rVV10 single points in VASP (3 atoms): 110 s on 8 vCPUs (Intel Xeon).", "rev-vdW-DF2 single point and bands in VASP, 2 runs (8 atoms): 99 to 191 s each on 8 vCPUs (AMD EPYC, Intel Xeon).", "rev-vdW-DF2 single point and bands with spin–orbit coupling in VASP, 2 runs (8 atoms): 163 to 182 s each on 32 vCPUs (AMD EPYC).", "rev-vdW-DF2 single points in VASP (3 atoms): 69 s on 8 vCPUs (AMD EPYC).", "optB86b-vdW relaxation in VASP, 5 runs (3 to 8 atoms): 74 to 241 s each on 8 vCPUs (AMD EPYC, Intel Xeon).", "optB86b-vdW single point and bands in VASP, 2 runs (8 atoms): 122 to 168 s each on 8 vCPUs (AMD EPYC).", "optB86b-vdW single points in VASP (3 atoms): 58 s on 8 vCPUs (AMD EPYC).", "r²SCAN+rVV10 single points with spin in VASP, 2 runs (8 atoms): 208 to 335 s each on 8 vCPUs (AMD EPYC).", "r²SCAN+rVV10 single points of the layers, together and alone, in VASP, 2 runs (8 atoms): 152 to 155 s each on 8 vCPUs (AMD EPYC).", "HSE06-D3(BJ) single point in VASP, 2 runs (8 atoms): 418 to 464 s each on 32 vCPUs (AMD EPYC)."]}